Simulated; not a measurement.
{"material": "P6₃mc InN(11-20) on I4₁/amd TaBO₄(100)", "family": "junctions of semiconductors and insulators", "design": {"substrate": "TaBO4", "film": "InN", "fit": 1}, "method": "One abrupt interface between two stoichiometric slabs in vacuum, at 0 K, with the film strained to the substrate. Indices are on the axes of each space group's standard setting. Each crystal was relaxed beforehand in r²SCAN+rVV10 in VASP. The learned potential PET-MAD ranked its faces and endings, and with D3 chose the arrangement, and but for magnetic metals and some other magnets set the film's thinning and inner displacements and each slab's far face, which DFT holds as they are. r²SCAN+rVV10 in our DFT code (PAW, 480 eV, dipole correction) relaxed up to 6 Å on each side of the interface, and the same atoms of each slab alone, for up to three pairs of endings. The values are those of the pair with the highest work of separation less the cost of its two cuts, which is the potential's less what the bare slabs gain in DFT. Band edges are those of the unstrained bulk crystals in HSE06, plus any spin–orbit shift from r²SCAN in VASP, lined up by the atoms' potentials in each slab's middle, and followed to the interface along any field there.", "check_against_measurements": {"summary": "The valence offsets were compared with published measurements on 103 pairs, whatever face was measured, and the conduction offsets on 40, many of them derived from measured gaps. They were 0.91 and 0.93 eV off (root mean square). Half of the valence offsets were within 0.38 eV, but 19 missed by over 1 eV, and the worst by 3.9 eV. Sorted afterwards, those with a face that is said to be made neutral by a partly filled plane, or with a warning of a field, did no better than predicting no change, and those with a gap of over 6 eV were about 1.2 eV off. The work and the dipole are unchecked. About a fifth of the library was added after this comparison: most of its magnets, ordered alloys and semimetals, every crystal of over 24 atoms, and those with Pr, Nd or a noble gas.", "properties": {"valence offset": {"bar": "missed, with a mean error in a change of 0.92 eV, against a bar of 0.35 and 1.76 for predicting no change", "least_change_taken_as_resolved": "0.95 eV"}, "conduction offset": {"bar": "missed, with a mean error in a change of 0.70 eV, against a bar of 0.35 and 1.42 for predicting no change", "least_change_taken_as_resolved": "0.95 eV"}}}, "warnings": ["Nothing tests how far the two crystals would react in time, or whether this interface could be grown. Other faces, endings or oxygen contents can give very different values."], "caution": "Some of these results are doubtful; see the notes after them.", "substrate": {"formula": "TaBO4", "space_group": "I4_1/amd", "lattice_lengths_A": [6.203, 6.203, 5.486], "face": "(100)", "cells_in_the_ending": 1, "outer_planes_before_relaxing": "O₂, Ta₂B₂O₄ at 1.1 Å, O₂ at 2.2 Å", "on_the_relaxed_bare_face": "each element's outermost atom lies at a depth of 0.0 Å for O, 1.0 Å for B and 1.1 Å for Ta", "hse06_gap_eV": 5.29, "r2scan_rvv10_gap_without_spin_orbit_coupling_eV": 4.11, "spin_orbit_coupling_included": true, "bare_ionisation_energy_eV": 9.02, "bare_electron_affinity_eV": 3.73}, "film": {"formula": "InN", "space_group": "P6_3mc", "lattice_lengths_A": [3.54, 3.54, 5.723], "face": "(11-20)", "cells_in_the_ending": 1, "outer_planes_before_relaxing": "In₂N₂, In₂N₂ at 1.8 Å", "on_the_relaxed_bare_face": "each element's outermost atom lies at a depth of 0.0 Å for N and 0.2 Å for In", "note": "The lattice lengths are the unstrained crystal's, and the bare levels the strained film's.", "hse06_gap_eV": 0.68, "r2scan_rvv10_gap_without_spin_orbit_coupling_eV": 0.04, "spin_orbit_coupling_included": true, "bare_ionisation_energy_eV": 5.91, "bare_electron_affinity_eV": 5.22}, "fit": "1 cell of InN(11-20) on 1 of TaBO₄(100), with [0001] along [001], in 34.0 Å² and 124 atoms; the film is strained by +1.2% and −4.1% in the plane and +1.3% along its normal", "values": {"valence_offset_eV": 2.24, "conduction_offset_eV": -2.37, "work_of_separation_J_per_m2": 1.12, "shortest_distance_across_A": 2.09, "interface_dipole_eV": -0.88, "alignment": "straddling (type I), with the lower conduction edge in InN and the higher valence edge in InN"}, "standard_errors": {}, "definitions": {"valence_offset_eV": "The film's valence edge less the substrate's.", "conduction_offset_eV": "The film's conduction edge less the substrate's.", "work_of_separation_J_per_m2": "The energy to part the interface into two relaxed slabs, with the film still strained.", "shortest_distance_across_A": "The shortest distance between an atom of the substrate and one of the film.", "interface_dipole_eV": "How far joining raises the film's levels against the substrate's, from where a common vacuum level puts them."}, "search": ["the learned potential PET-MAD, with D3's dispersion, relaxed 32 placings, and has a work of separation of 1.01 J/m² for this one", "TaBO₄ ends, before relaxing and in one cell of its face, in O₂, Ta₂B₂O₄ at 1.1 Å, O₂ at 2.2 Å", "InN ends, before relaxing and in one cell of its face, in In₂N₂, In₂N₂ at 1.8 Å"], "other_endings": [], "bonding": "shortest distance across 2.09 Å (In–O, the film's atom first); contacts within 1.17 times their covalent radii and 0.7 Å of both atoms' shortest: In–O 2.9 per nm² at 2.09 Å, N–Ta 2.9 per nm² at 2.13 Å", "structure": {"cell_A": [[5.486, 0.0, 0.0], [0.0, 6.203, 0.0], [0.0, 0.0, 56.0]], "symbols": "O O Ta Ta B B O O O O O O O O Ta Ta B B O O O O O O O O Ta Ta B B O O O O O O O O Ta Ta B B O O O O O O O O Ta Ta B B O O O O O O O O Ta Ta B B O O O O O O In In N N In In N N In In N N In In N N In In N N In In N N In In N N In In N N In In N N In In N N In In N N In In N N In In N N", "substrate_atoms": 72, "positions_from_the_learned_potential_A": [[4.41, 3.1, 7.58], [5.2, 0.0, 7.58], [1.28, 6.2, 8.71], [2.83, 3.1, 8.71], [5.47, 3.1, 8.53], [4.14, 6.2, 8.54], [1.0, 2.02, 8.53], [3.12, 1.08, 8.53], [1.0, 4.18, 8.52], [3.12, 5.12, 8.53], [5.03, 6.2, 9.81], [4.58, 3.1, 9.81], [1.77, 6.2, 10.66], [2.35, 3.1, 10.66], [4.13, 3.1, 11.78], [5.48, 6.2, 11.78], [2.74, 6.2, 11.78], [1.38, 3.1, 11.78], [3.69, 5.09, 11.79], [0.42, 4.21, 11.79], [3.69, 1.11, 11.79], [0.42, 1.99, 11.79], [2.33, 3.1, 12.89], [1.78, 0.0, 12.89], [4.53, 3.1, 13.77], [5.08, 0.0, 13.77], [1.37, 0.0, 14.88], [2.74, 3.1, 14.88], [0.0, 3.1, 14.88], [4.11, 0.0, 14.88], [0.96, 1.99, 14.88], [3.15, 1.11, 14.88], [0.96, 4.21, 14.88], [3.15, 5.09, 14.88], [5.08, 0.0, 15.99], [4.53, 3.1, 15.99], [1.78, 0.0, 16.87], [2.33, 3.1, 16.87], [4.11, 3.1, 17.98], [0.0, 0.0, 17.98], [2.74, 0.0, 17.98], [1.37, 3.1, 17.98], [3.7, 5.09, 17.98], [0.41, 4.21, 17.98], [3.7, 1.11, 17.98], [0.41, 1.99, 17.98], [2.33, 3.1, 19.09], [1.78, 0.0, 19.09], [4.53, 3.1, 19.97], [5.08, 0.0, 19.97], [1.38, 0.01, 21.06], [2.74, 3.1, 21.08], [5.46, 3.1, 21.12], [4.09, 0.01, 21.04], [0.95, 1.99, 21.09], [3.15, 1.11, 21.03], [0.94, 4.22, 21.13], [3.16, 5.1, 21.08], [5.04, 0.05, 22.19], [4.47, 3.06, 22.21], [1.82, 0.08, 23.06], [2.31, 3.04, 23.08], [4.01, 3.15, 24.35], [5.49, 0.01, 24.08], [2.61, 6.17, 24.31], [1.3, 3.12, 24.11], [3.66, 5.13, 24.28], [0.3, 4.2, 24.06], [3.64, 1.07, 24.58], [0.31, 2.0, 24.23], [2.16, 3.25, 25.25], [1.54, 6.06, 25.26], [3.65, 1.15, 48.17], [0.9, 2.85, 48.17], [1.62, 0.91, 48.42], [4.36, 3.09, 48.42], [3.77, 4.09, 46.62], [1.02, 6.13, 46.62], [1.62, 4.07, 46.57], [4.36, 6.14, 46.58], [3.76, 0.98, 44.77], [1.02, 3.03, 44.77], [1.61, 0.96, 44.8], [4.35, 3.05, 44.8], [3.77, 4.07, 43.0], [1.02, 6.14, 43.0], [1.62, 4.07, 43.0], [4.36, 6.14, 43.0], [3.77, 0.97, 41.21], [1.02, 3.04, 41.21], [1.62, 0.97, 41.21], [4.36, 3.04, 41.21], [3.77, 4.07, 39.42], [1.02, 6.14, 39.41], [1.62, 4.07, 39.41], [4.36, 6.14, 39.42], [3.77, 0.97, 37.62], [1.02, 3.04, 37.62], [1.62, 0.97, 37.62], [4.36, 3.04, 37.62], [3.77, 4.07, 35.83], [1.02, 6.14, 35.83], [1.62, 4.07, 35.83], [4.36, 6.14, 35.83], [3.77, 0.97, 34.03], [1.02, 3.04, 34.03], [1.62, 0.97, 34.03], [4.36, 3.04, 34.03], [3.77, 4.07, 32.24], [1.02, 6.14, 32.24], [1.62, 4.07, 32.24], [4.36, 6.14, 32.24], [3.77, 1.02, 30.46], [1.04, 3.08, 30.43], [1.64, 1.04, 30.58], [4.37, 3.1, 30.34], [3.76, 4.15, 28.52], [1.04, 0.03, 28.79], [1.64, 4.24, 28.7], [4.4, 6.18, 28.62], [3.73, 1.23, 27.05], [1.0, 3.2, 26.99], [1.79, 1.41, 27.53], [4.44, 3.21, 26.48]], "relaxed_positions_A": [[4.41, 3.1, 7.58], [5.2, 0.0, 7.58], [1.28, 6.2, 8.71], [2.83, 3.1, 8.71], [5.47, 3.1, 8.53], [4.14, 6.2, 8.54], [1.0, 2.02, 8.53], [3.12, 1.08, 8.53], [1.0, 4.18, 8.52], [3.12, 5.12, 8.53], [5.03, 6.2, 9.81], [4.58, 3.1, 9.81], [1.77, 6.2, 10.66], [2.35, 3.1, 10.66], [4.13, 3.1, 11.78], [5.48, 6.2, 11.78], [2.74, 6.2, 11.78], [1.38, 3.1, 11.78], [3.69, 5.09, 11.79], [0.42, 4.21, 11.79], [3.69, 1.11, 11.79], [0.42, 1.99, 11.79], [2.33, 3.1, 12.89], [1.78, 0.0, 12.89], [4.53, 3.1, 13.77], [5.08, 0.0, 13.77], [1.37, 0.0, 14.88], [2.74, 3.1, 14.88], [0.0, 3.1, 14.88], [4.11, 0.0, 14.88], [0.96, 1.99, 14.88], [3.15, 1.11, 14.88], [0.96, 4.21, 14.88], [3.15, 5.09, 14.88], [5.08, 0.0, 15.99], [4.53, 3.1, 15.99], [1.78, 0.0, 16.87], [2.33, 3.1, 16.87], [4.11, 3.1, 17.98], [0.0, 0.0, 17.98], [2.74, 0.0, 17.98], [1.37, 3.1, 17.98], [3.7, 5.09, 17.98], [0.41, 4.21, 17.98], [3.7, 1.11, 17.98], [0.41, 1.99, 17.98], [2.33, 3.1, 19.09], [1.78, 0.0, 19.09], [4.53, 3.1, 19.97], [5.08, 0.0, 19.97], [1.38, 0.0, 21.07], [2.75, 3.1, 21.1], [5.46, 3.1, 21.12], [4.1, 0.01, 21.05], [0.95, 1.99, 21.09], [3.15, 1.1, 21.03], [0.95, 4.22, 21.13], [3.16, 5.1, 21.08], [5.06, 0.04, 22.19], [4.48, 3.06, 22.21], [1.82, 0.07, 23.06], [2.31, 3.03, 23.08], [4.01, 3.14, 24.37], [5.48, -0.0, 24.1], [2.62, 6.16, 24.31], [1.29, 3.11, 24.12], [3.67, 5.12, 24.27], [0.3, 4.2, 24.06], [3.65, 1.06, 24.58], [0.31, 1.99, 24.23], [2.15, 3.24, 25.25], [1.54, 6.05, 25.26], [3.65, 1.15, 48.19], [0.9, 2.85, 48.19], [1.62, 0.91, 48.44], [4.36, 3.09, 48.44], [3.77, 4.09, 46.64], [1.02, 6.12, 46.65], [1.62, 4.07, 46.6], [4.36, 6.14, 46.6], [3.76, 0.98, 44.79], [1.02, 3.03, 44.79], [1.61, 0.96, 44.82], [4.35, 3.05, 44.82], [3.77, 4.07, 43.02], [1.02, 6.14, 43.02], [1.62, 4.07, 43.02], [4.36, 6.14, 43.02], [3.77, 0.97, 41.23], [1.02, 3.04, 41.23], [1.62, 0.97, 41.23], [4.36, 3.04, 41.23], [3.77, 4.07, 39.44], [1.02, 6.14, 39.43], [1.62, 4.07, 39.43], [4.36, 6.14, 39.44], [3.77, 0.97, 37.64], [1.02, 3.04, 37.64], [1.62, 0.97, 37.64], [4.36, 3.04, 37.64], [3.77, 4.07, 35.85], [1.02, 6.14, 35.85], [1.62, 4.07, 35.85], [4.36, 6.14, 35.85], [3.77, 0.97, 34.06], [1.02, 3.04, 34.05], [1.62, 0.97, 34.05], [4.36, 3.04, 34.06], [3.77, 4.07, 32.26], [1.02, 6.14, 32.26], [1.62, 4.07, 32.26], [4.36, 6.14, 32.26], [3.76, 1.02, 30.48], [1.05, 3.09, 30.44], [1.64, 1.06, 30.61], [4.37, 3.1, 30.35], [3.76, 4.15, 28.53], [1.03, 0.05, 28.81], [1.64, 4.25, 28.73], [4.39, 6.19, 28.64], [3.7, 1.25, 27.08], [0.99, 3.22, 27.0], [1.75, 1.42, 27.52], [4.43, 3.22, 26.47]], "largest_force_eV_per_A": 0.019}, "notes_on_the_results": {"warnings": ["r²SCAN all but closes InN's gap, so its edges are less sure."]}, "run_times": ["structure search with the learned potential PET-MAD and D3 (124 atoms): 532 s on 16 vCPUs (AMD EPYC).", "r²SCAN+rVV10 potentials and edges of a bulk crystal in our DFT code, 2 runs (4 to 12 atoms): 4 to 7 s each on 16 vCPUs (AMD EPYC).", "HSE06 band edges of a bulk crystal in our DFT code, 2 runs (4 to 12 atoms): 6 to 8 s each on 16 vCPUs (AMD EPYC).", "r²SCAN+rVV10 relaxation of a slab in our DFT code, 3 runs (52 to 124 atoms): 67 to 483 s each on 16 vCPUs (AMD EPYC, Intel Xeon).", "r²SCAN+rVV10 single point of a slab in our DFT code, 3 runs (52 to 124 atoms): 26 to 143 s each on 16 vCPUs (AMD EPYC, Intel Xeon)."]}